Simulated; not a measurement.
{"material": "amorphous La₄₆Si₄₁Sr₈Y₅ oxynitride with 15% N", "family": "silicate, aluminate and oxynitride glasses", "design": {"Al": 0, "Mg": 0, "Sr": 8, "La": 46, "Y": 5, "Sc": 0, "Ta": 0, "Ti": 0, "nitrogen": 15}, "nominal_atomic_percent": {"La": 18.05, "Si": 16.09, "Sr": 3.14, "Y": 1.96, "O": 51.65, "N": 9.12}, "method": "One small cell of this glass, which a learned potential quenched from the melt. r²SCAN in the DFT code relaxed the atoms without spin, in a cell whose volume the potential had set, and HSE06 was run on the result. A gap lies between a cell's highest filled and lowest empty levels at Γ, so tail and defect states count. The formation energy is from the elements' crystals and O₂ and N₂ molecules, with no correction. The quench is many orders of magnitude faster than any real melt's, and the glass has no hydrogen or pores, so a deposited film may be denser or lighter. This composition may crystallise, unmix or lose nitrogen when it is really melted.", "check_against_measurements": "None of these values has been checked against measurements.", "atoms_in_the_cell": {"La": 15, "N": 7, "O": 41, "Si": 12, "Sr": 2, "Y": 2}, "shows_crystalline_order": false, "formation_energy_ev_per_atom": -3.103, "r2scan_gap_ev": 3.587, "hse06_gap_ev": 4.539, "relaxation": {"converged": true, "steps": 7, "energy_change_ev": -0.16, "largest_force_left_ev_per_angstrom": 0.028}, "structure_from_the_learned_potential": {"cubic_cell_side_angstrom": 10.586, "positions_angstrom": {"La": [[4.101, 10.405, 7.538], [3.602, 1.881, 0.374], [2.015, 5.226, 5.24], [5.921, 6.775, 2.233], [7.513, 6.567, 8.345], [8.501, 9.976, 5.503], [0.895, 1.645, 7.203], [2.17, 5.208, 1.554], [6.024, 10.356, 2.392], [6.84, 3.196, 2.724], [9.076, 8.814, 0.825], [3.058, 1.618, 3.989], [0.227, 5.324, 9.038], [7.627, 1.646, 9.606], [10.322, 2.029, 1.616]], "N": [[9.249, 2.3, 6.208], [2.398, 0.822, 8.942], [2.339, 10.521, 5.828], [0.304, 9.488, 9.759], [1.371, 7.999, 4.998], [6.619, 3.356, 6.139], [10.406, 9.797, 6.908]], "O": [[4.237, 8.165, 6.38], [8.309, 3.612, 8.424], [5.63, 0.127, 10.331], [7.093, 8.466, 9.863], [8.421, 0.539, 1.03], [1.489, 0.524, 0.881], [5.639, 7.964, 4.306], [7.029, 8.255, 6.552], [4.509, 8.638, 9.065], [5.675, 6.027, 6.393], [4.63, 1.484, 5.797], [9.327, 7.857, 4.404], [10.125, 1.038, 3.9], [8.225, 3.378, 0.797], [1.714, 8.367, 7.631], [8.718, 5.932, 10.257], [0.365, 5.976, 3.635], [9.865, 7.398, 8.326], [1.745, 4.89, 7.38], [3.332, 6.824, 2.841], [8.724, 5.1, 6.392], [7.451, 8.588, 2.334], [6.754, 0.733, 7.145], [5.598, 5.644, 9.427], [8.208, 5.593, 2.168], [2.146, 2.945, 2.142], [1.752, 6.501, 10.263], [0.998, 2.972, 5.04], [4.159, 4.255, 5.049], [0.414, 8.301, 2.304], [4.976, 8.549, 0.998], [10.492, 4.497, 0.865], [3.678, 10.181, 2.929], [10.487, 1.658, 9.618], [6.89, 1.075, 4.483], [5.665, 2.902, 9.929], [5.523, 4.65, 1.326], [3.502, 4.236, 10.306], [6.529, 5.136, 4.142], [9.256, 3.501, 3.682], [5.013, 1.917, 2.322]], "Si": [[5.675, 4.634, 5.458], [8.889, 4.882, 0.881], [5.15, 4.389, 10.332], [1.311, 9.229, 6.181], [5.697, 7.648, 5.896], [5.607, 9.068, 10.162], [8.268, 3.563, 6.807], [0.256, 7.653, 3.782], [1.01, 0.438, 9.886], [0.181, 8.75, 8.26], [10.008, 2.457, 4.7], [6.236, 1.667, 5.905]], "Sr": [[3.479, 6.533, 8.444], [2.389, 8.702, 0.85]], "Y": [[8.808, 5.682, 4.282], [3.407, 8.548, 4.232]]}}, "structure_relaxed_by_dft": {"cubic_cell_side_angstrom": 10.586, "positions_angstrom": {"La": [[4.102, 10.404, 7.542], [3.58, 1.835, 0.407], [2.014, 5.214, 5.262], [5.883, 6.793, 2.231], [7.487, 6.534, 8.355], [8.53, 9.992, 5.484], [0.917, 1.644, 7.201], [2.179, 5.202, 1.589], [6.094, 10.374, 2.351], [6.807, 3.214, 2.7], [9.094, 8.743, 0.851], [3.079, 1.618, 4.005], [0.262, 5.387, 9.063], [7.628, 1.644, 9.573], [10.308, 2.025, 1.656]], "N": [[9.284, 2.353, 6.254], [2.377, 0.789, 8.954], [2.36, 10.481, 5.813], [0.269, 9.475, 9.787], [1.405, 7.938, 5.045], [6.63, 3.355, 6.082], [10.43, 9.8, 6.911]], "O": [[4.239, 8.175, 6.363], [8.205, 3.679, 8.409], [5.635, 0.119, 10.28], [7.128, 8.468, 9.884], [8.333, 0.533, 1.104], [1.417, 0.556, 0.877], [5.641, 7.997, 4.301], [7.02, 8.237, 6.568], [4.574, 8.608, 9.021], [5.654, 6.025, 6.371], [4.669, 1.454, 5.79], [9.362, 7.885, 4.395], [10.094, 1.034, 3.966], [8.247, 3.357, 0.784], [1.702, 8.355, 7.675], [8.717, 5.918, 10.258], [0.376, 5.971, 3.631], [9.824, 7.418, 8.335], [1.755, 4.917, 7.388], [3.356, 6.879, 2.801], [8.693, 5.136, 6.37], [7.457, 8.575, 2.334], [6.815, 0.759, 7.142], [5.569, 5.603, 9.418], [8.203, 5.576, 2.146], [2.14, 2.906, 2.133], [1.799, 6.518, 10.274], [1.009, 2.966, 5.02], [4.176, 4.239, 4.994], [0.478, 8.311, 2.347], [4.991, 8.56, 0.971], [10.502, 4.502, 0.875], [3.64, 10.22, 2.86], [10.426, 1.617, 9.57], [6.934, 1.048, 4.486], [5.661, 2.882, 9.989], [5.425, 4.675, 1.332], [3.46, 4.176, 10.303], [6.523, 5.169, 4.12], [9.257, 3.504, 3.695], [5.009, 1.935, 2.379]], "Si": [[5.676, 4.637, 5.429], [8.897, 4.86, 0.873], [5.098, 4.365, 10.338], [1.336, 9.193, 6.207], [5.693, 7.653, 5.881], [5.632, 9.063, 10.138], [8.255, 3.598, 6.795], [0.292, 7.641, 3.807], [0.973, 0.429, 9.88], [0.163, 8.756, 8.284], [10.003, 2.475, 4.726], [6.269, 1.657, 5.889]], "Sr": [[3.496, 6.553, 8.417], [2.407, 8.728, 0.862]], "Y": [[8.799, 5.716, 4.265], [3.41, 8.596, 4.208]]}}, "run_times": ["a learned potential's quench at 7 K/ps in LAMMPS, 4 melts to a run, 4 runs (400 to 403 atoms): 3,543 to 4,471 s each on 4 vCPUs (AMD EPYC).", "a learned potential's quench of 6 small cells in LAMMPS (79 atoms): 198 s on 4 vCPUs (AMD EPYC).", "r²SCAN relaxation, 6 runs (79 atoms): 32 to 68 s each on 16 vCPUs (AMD EPYC, Intel Xeon).", "r²SCAN single point, 6 runs (79 atoms): 7 to 18 s each on 16 vCPUs (AMD EPYC, Intel Xeon).", "HSE06 single point, 6 runs (79 atoms): 20 to 31 s each on 16 vCPUs (AMD EPYC)."]}